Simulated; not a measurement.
{"formula": "Y3MnGaS7", "space_group": "P6_3", "property": "surface energy and band edges", "of": {"face": "(1 1 -2 1)", "terminations": ["S, with S at 0.45 Å and MnS at 0.76 Å beneath it as cut", "S, with S at 0.51 Å and Y at 0.99 Å beneath it as cut"]}, "method": {"name": "r²SCAN on a slab", "program": "dft"}, "notes": ["The cut isn't flat, but goes round some atoms.", "The cut breaks 9.9 Y–S (2.76 to 2.99 Å), 2.3 Mn–S (2.50 to 2.62 Å) and 0.8 Ga–S (2.27 Å) bonds per nm², besides 1.5 Y–Mn (3.39 Å) and 0.8 Mn–Mn (3.07 Å) contacts, for the two new faces together.", "The slab's two sides differ, so its energy and stress are their means, and any pair of numbers is in the order of the terminations.", "The slab is bare and stoichiometric. A learned potential (PET-OMat) chose its cut.", "The remaining notes are on the crystal's structure and ground state.", "r²SCAN can choose the wrong magnetic order, or give one to a crystal that really has none."], "caution": "Some of these results are doubtful; see the notes after them.", "values": {"mean_surface_energy_J_per_m2": null, "ionisation_energy_eV": null, "electron_affinity_eV": null}, "structure": {"cell": {"a": 9.693, "c": 6.147}, "sites": [["Y", "6c", 0.1516, 0.3794, 0], ["Mn", "2a", 0, 0, 0.3211], ["Ga", "2b", "1/3", "2/3", 0.4251], ["S", "2b", "1/3", "2/3", 0.7907], ["S", "6c", 0.0912, 0.5724, 0.2658], ["S", "6c", 0.1044, 0.2425, 0.587]], "relaxed_in": "r²SCAN", "starting_structure": "a guess, made by putting other elements into another crystal's structure, and relaxing or resizing it with learned potentials", "slab": {"atoms": 120, "thickness_A": 19.0, "surface_cell": {"a": 11.48, "b": 11.48, "gamma": 94.0}}}, "ground_state": {"method": "r²SCAN", "program": "dft", "energy_above_hull_meV_per_atom": 12, "magnetic_order": "antiferromagnetic"}, "notes_on_the_results": {"notes": ["As cut, the slab has an electric field inside, from a polar cut or from charge that passes between its sides, and it wasn't relaxed. Another termination of this face needn't have one. Such a field tilts a slab's levels, and makes its energy depend on its thickness. So its figures are unreliable, and none is given as a value.", "The remaining notes are on the crystal's structure and ground state.", "Without a U, the gap in r²SCAN of a compound with moments on an open d shell can be several times too narrow."], "on_the_method": {"known_error": "None applies, since it gives no value."}}, "run_times": {"this_property": ["The learned potential PET-OMat, first guess at the structure, which DFT may not use (24 atoms): 10 s on 4 vCPUs (AMD EPYC).", "The learned potential PET-OMat, screening and relaxations of candidate slabs, 6 runs: from 57 s (at most 96 atoms, 1 face) to 8.2 min (at most 96 atoms, 12 faces) on 16 vCPUs (AMD EPYC), summing to 20 min.", "r²SCAN single point, 21 runs (spin-polarised): from 18 s (24 atoms, 36 k-points) to 15 min (120 atoms, 6 k-points, cell with vacuum) on 16 vCPUs (Intel Xeon), summing to 66 min.", "r²SCAN single point, 2 runs (120 atoms, 30 k-points, spin-polarised, cell with vacuum): 14 to 15 min each on 32 vCPUs (Intel Xeon).", "r²SCAN relaxation in a fixed cell, 6 runs (spin-polarised, cell with vacuum): from 69 s (48 atoms, 6 k-points, 5 steps) to 8.4 min (120 atoms, 8 k-points, 6 steps) on 16 vCPUs (Intel Xeon), summing to 24 min.", "r²SCAN single point with band energies, 4 runs (spin-polarised): from 21 s (24 atoms, 36 k-points, bands at 1 k-point) to 24 min (120 atoms, 10 k-points, bands at 17 k-points, cell with vacuum) on 16 vCPUs (Intel Xeon), summing to 41 min.", "HSE06 single point with band energies (24 atoms, 36 k-points, bands at 3 k-points, spin-polarised): 5.2 min on 16 vCPUs (Intel Xeon).", "HSE06 single point, 2 runs (spin-polarised, cell with vacuum): 3.6 min (48 atoms, 4 k-points) and 4.9 min (72 atoms, 2 k-points) on 16 vCPUs (Intel Xeon).", "Together these used 60 vCPU-hours.", "These runs were for 7 cuts of its faces together."]}}